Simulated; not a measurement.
{"property": "how strain changes a point defect's energies", "host": "β-Si3N4", "formula": "Si3N4", "defect": "Al on a site of Si paired with C on a site of N", "symbol": "Al_Si–C_N", "method": "Plane-wave PAW DFT, in a supercell of 168 sites with one k-point away from Γ, Gaussian smearing of 0.01 eV and no symmetry, at 0 K and without vibrations, dispersion or spin–orbit coupling. Each charge starts from its own lowest site, structure and spin, which a search of many sites, rebonded shapes and random moves had found in r²SCAN and HSE06, without strain and with an older build. HSE06 relaxed the atoms to 0.005 eV/Å without strain, and to 0.01 at each strain of the series. DD-r²SCAN and r²SCAN each moved the atoms again, without strain. Each method has its own lattice and elastic constants, and its cutoff's middle is 510 eV in HSE06, 570 eV in DD-r²SCAN and 570 eV in r²SCAN. DD-r²SCAN is a dielectric-dependent global hybrid on r²SCAN, whose 24.8% of exact exchange is the inverse of r²SCAN's optical permittivity. Each relaxed cell was searched for lower electronic states, with an open shell's net spin held. A strained one starts from the unstrained structure and magnetic order, so another form may come lower under strain. Dipoles come from the stress less the perfect supercell's, averaged over the defect's own symmetry. Charged formation energies have Kumagai and Oba's correction, with r²SCAN's static permittivity and its slope in the strain. Their dipoles take the band edge's own slope, in place of the program's estimated offset.", "known_error": "Against measurements, and as a share of their mean size, HSE06 missed the volumes of 12 dopants in Si, Ge, GaAs and diamond by 20% on average, the pressure shifts of 16 levels in Si, Ge, GaAs and InP by 19%, and the traceless dipoles of 6 defects in Si and diamond by 26%, with every clear sign right. Most of those levels' shifts are largely the band's own. No other host was checked, and so no oxide or nitride.", "definitions": "Strain and stress are positive in tension. The conventional cell's a lies along x and its b in the plane of x and y, and tensors are listed as xx, yy, zz, yz, xz and xy. The elastic dipole is minus the formation energy's slope in the strain, with the atoms' chemical potentials fixed. The relaxation volume is that energy's slope in the pressure, where 1 Å³ is 6.24 meV/GPa. It's the crystal's change of volume at a fixed number of sites. An atom's listed neighbours are only its nearest, and may leave out bonds that are over about a tenth longer. A charged defect's values depend on where its electrons go, and have the Fermi level tied to the valence band's top unless they name the conduction band. Where a strain splits either edge, dipoles and slopes take its mean, while the series takes the highest valence state and the lowest conduction one. Under biaxial strain the crystal is a film on the named plane with a free face, and under uniaxial stress a bar along the named direction with free sides, both by linear elasticity. Slopes are for the printed orientation under each equivalent plane or direction. The series takes at each sign the one that lowers the energy most, as if the defect could turn. Each charge is oriented and turned by itself, so the difference of two charges' printed slopes needn't be a level's. The values hold only for the printed form and its copies under the host's symmetry. Any form on an unlike site or along an unlike bond wasn't strained, though it can lie close in energy and have slopes of the other sign.", "notes": ["At the charge -1: In the search this pair lay above its separated parts at every Fermi level, so it isn't bound, and would last only while they can't move.", "By the search it can also take the charge -2, at which it wasn't strained.", "All the methods share a supercell and k-point that needn't have the host's symmetry. Where an unpaired electron has nearly equal orbitals to choose from, that can pick one or turn the dipole."], "host_crystal": {"space_group": "P6_3/m", "a_b_c_Å": {"HSE06": [7.598, 7.598, 2.903], "DD-r²SCAN": [7.566, 7.566, 2.892], "r²SCAN": [7.605, 7.605, 2.906]}, "volume_per_atom_Å3": {"HSE06": 10.36, "DD-r²SCAN": 10.24, "r²SCAN": 10.4}, "bulk_modulus_GPa": {"HSE06": 257, "DD-r²SCAN": 269, "r²SCAN": 254}, "elastic_constants_in_HSE06_GPa": {"C11": 439, "C12": 199, "C13": 116, "C33": 571, "C44": 109, "C66": 120}, "band_gap_eV": {"HSE06": 5.78, "DD-r²SCAN": 7.01, "r²SCAN": 4.99}, "gap_under_pressure_meV_per_GPa": {"HSE06": 13.8, "DD-r²SCAN": 14.1, "r²SCAN": 14.4}, "dipole_to_add_per_unit_charge_for_the_conduction_band_in_HSE06_eV": [-4.3, -4.3, 21.1, 0.0, 0.0, 0.0]}, "states": [{"charge": 1, "net_spin_μB": 1, "structure_in_HSE06": {"point_group_within_0.04_Å": "1", "in_words": "One Al has 3 N at 1.78 to 1.79 Å, and lies 0.21 Å from a site of Si, which in the perfect crystal has 4 neighbours at a mean 1.73 Å. One C lies between the sites, with 1 N at 1.54 Å and 2 Si at 1.92 to 1.93 Å. A site of N, which in the perfect crystal has 3 neighbours at a mean 1.73 Å, is empty, with 2 Si at 1.86 to 1.87 Å and 1 Al at 1.94 Å from its middle. The host's other largest moves are N by 0.58 Å. The largest moments, in μB, are 0.48 on C.", "nearest_atoms_Å": ["Al -1.07 0.82 -0.27", "C 0.60 -0.46 0.53", "N 0.51 -0.41 2.07", "N -0.91 1.70 -1.81", "N -2.36 -0.42 -0.27", "N -0.97 1.74 1.26", "Si 0.23 -2.21 -0.17", "Si 2.17 0.40 -0.18"]}, "Bader_charges_and_volumes_in_HSE06": "Al +2.48 e and 4.0 Å³; C -1.30 e and 13.4 Å³; the perfect host's N -2.39 e and 15.7 Å³; the perfect host's Si +3.19 e and 3.2 Å³", "elastic_dipole_eV": {"HSE06": [12.1, 17.6, -3.4, -2.3, 2.8, 1.9], "DD-r²SCAN": [12.8, 18.5, -3.5, -2.5, 2.9, 2.1], "r²SCAN": [12.1, 17.6, -3.4, -2.2, 2.6, 1.9]}, "relaxation_volume_Å3": {"HSE06": 5.8, "DD-r²SCAN": 5.8, "r²SCAN": 5.8}, "relaxation_volume_with_the_Fermi_level_at_the_conduction_band_Å3": {"HSE06": 8.0, "DD-r²SCAN": 8.1, "r²SCAN": 8.1}, "slopes_of_the_formation_energy": {"meV_per_%_of_biaxial_strain": {"(0 0 1)": {"HSE06": -310, "DD-r²SCAN": -327, "r²SCAN": -311}}, "meV_per_%_of_strain_under_uniaxial_stress": {"[1 0 0]": {"HSE06": -51, "DD-r²SCAN": -54, "r²SCAN": -51}, "[1 1 0]": {"HSE06": -133, "DD-r²SCAN": -140, "r²SCAN": -133}, "[0 1 0]": {"HSE06": -85, "DD-r²SCAN": -89, "r²SCAN": -86}}}}, {"charge": 0, "net_spin_μB": 0, "structure_in_HSE06": {"point_group_within_0.1_Å": "1", "in_words": "One Al has 3 N at 1.82 Å and 1 C at 1.99 Å, and lies on a site of Si, which in the perfect crystal has 4 neighbours at a mean 1.73 Å. One C has 1 N at 1.66 Å, 2 Si at 1.86 to 1.87 Å and 1 Al at 1.99 Å, and lies 0.69 Å from a site of N, which in the perfect crystal has 3 neighbours at a mean 1.73 Å. The host's other largest moves are N by 0.56 Å.", "nearest_atoms_Å": ["Al -0.75 0.57 -0.33", "C 0.75 -0.57 0.33", "N 0.71 -0.54 1.99", "N -2.19 -0.55 -0.37", "N -0.81 1.60 1.17", "N -0.70 1.52 -1.88", "Si 0.49 -2.32 -0.27", "Si 2.34 0.19 -0.27"]}, "Bader_charges_and_volumes_in_HSE06": "Al +2.48 e and 3.7 Å³; C -1.85 e and 14.3 Å³", "elastic_dipole_eV": {"HSE06": [12.5, 15.8, -4.2, -0.5, 2.2, -0.4], "DD-r²SCAN": [13.1, 16.6, -4.3, -0.5, 2.2, -0.4], "r²SCAN": [13.0, 16.3, -4.0, -0.5, 2.1, -0.4]}, "relaxation_volume_Å3": {"HSE06": 5.3, "DD-r²SCAN": 5.3, "r²SCAN": 5.6}, "slopes_of_the_formation_energy": {"meV_per_%_of_biaxial_strain": {"(0 0 1)": {"HSE06": -301, "DD-r²SCAN": -315, "r²SCAN": -309}}, "meV_per_%_of_strain_under_uniaxial_stress": {"[1 0 0]": {"HSE06": -63, "DD-r²SCAN": -66, "r²SCAN": -66}, "[1 1 0]": {"HSE06": -93, "DD-r²SCAN": -98, "r²SCAN": -96}, "[0 1 0]": {"HSE06": -103, "DD-r²SCAN": -108, "r²SCAN": -106}}}}, {"charge": -1, "net_spin_μB": 1, "structure_in_HSE06": {"point_group_within_0.04_Å": "m", "in_words": "One Al has 3 N at 1.82 to 1.83 Å and 1 C at 1.91 Å, and lies on a site of Si, which in the perfect crystal has 4 neighbours at a mean 1.73 Å. One C has 2 Si at 1.77 Å and 1 Al at 1.91 Å, and lies on a site of N, which in the perfect crystal has 3 neighbours at a mean 1.73 Å. The largest moments, in μB, are 0.59 on C.", "nearest_atoms_Å": ["Al 0.77 0.56 0.00", "C -0.77 -0.56 0.00", "Si -1.58 -1.05 1.50", "Si -1.58 -1.05 -1.50", "N 2.16 -0.61 0.00", "N 0.67 1.52 -1.56", "N 0.67 1.52 1.56"]}, "Bader_charges_and_volumes_in_HSE06": "Al +2.49 e and 3.6 Å³; C -2.29 e and 18.4 Å³", "elastic_dipole_eV": {"HSE06": [10.9, 12.7, 17.4, 0.0, 0.0, 0.3], "DD-r²SCAN": [11.4, 13.2, 18.0, 0.0, 0.0, 0.4], "r²SCAN": [10.8, 12.6, 17.2, 0.0, 0.0, 0.3]}, "relaxation_volume_Å3": {"HSE06": 8.4, "DD-r²SCAN": 8.4, "r²SCAN": 8.5}, "relaxation_volume_with_the_Fermi_level_at_the_conduction_band_Å3": {"HSE06": 6.2, "DD-r²SCAN": 6.1, "r²SCAN": 6.2}, "slopes_of_the_formation_energy": {"meV_per_%_of_biaxial_strain": {"(0 0 1)": {"HSE06": -166, "DD-r²SCAN": -173, "r²SCAN": -166}}, "meV_per_%_of_strain_under_uniaxial_stress": {"[1 0 0]": {"HSE06": -35, "DD-r²SCAN": -37, "r²SCAN": -35}, "[1 1 0]": {"HSE06": -58, "DD-r²SCAN": -61, "r²SCAN": -58}, "[0 1 0]": {"HSE06": -50, "DD-r²SCAN": -52, "r²SCAN": -51}}}}], "levels": [{"transition": "(+1/0)", "notes": ["In r²SCAN it lies outside the gap."], "above_the_valence_band_eV": {"HSE06": 0.22, "DD-r²SCAN": 0.78, "r²SCAN": -0.28}, "growth_of_its_distance_from_the_valence_band_meV_per_GPa": {"HSE06": -3, "DD-r²SCAN": -3, "r²SCAN": -1}, "growth_of_its_distance_from_the_conduction_band_meV_per_GPa": {"HSE06": 17, "DD-r²SCAN": 17, "r²SCAN": 16}}, {"transition": "(0/-1)", "notes": ["These charges' lowest forms are different centres, on unlike sites, along unlike axes or with their parts exchanged. So this level and its shifts hold only if the defect can move from one to the other."], "above_the_valence_band_eV": {"HSE06": 1.96, "DD-r²SCAN": 2.27, "r²SCAN": 1.12}, "growth_of_its_distance_from_the_valence_band_meV_per_GPa": {"HSE06": 20, "DD-r²SCAN": 19, "r²SCAN": 18}, "growth_of_its_distance_from_the_conduction_band_meV_per_GPa": {"HSE06": -6, "DD-r²SCAN": -5, "r²SCAN": -3}}], "agreement_of_the_methods": "Each of the defect's volumes and slopes has 3 methods. Of the 20 that aren't close to zero, they agree on every sign, and their range is a median 5% of the largest size. They agree on the order of the charges' volumes.", "series_in_HSE06": {"hydrostatic_pressure": {"volume_change_%": [-1.5, 0.0, 1.5], "pressure_GPa": [3.96, 0.0, -3.74], "band_gap_eV": [5.837, 5.784, 5.731], "charge_+1": {"change_in_formation_energy_meV": [134, 0, -142], "the_same_at_the_conduction_band_meV": [187, 0, -194], "mean_distance_from_Al_to_its_3_nearest_N_Å": [1.778, 1.785, 1.792], "mean_distance_from_C_to_its_1_nearest_N_Å": [1.536, 1.54, 1.544]}, "charge_0": {"change_in_formation_energy_meV": [126, 0, -130], "mean_distance_from_Al_to_its_3_nearest_N_Å": [1.811, 1.82, 1.83], "mean_distance_from_C_to_its_1_nearest_N_Å": [1.65, 1.662, 1.674]}, "charge_-1": {"change_in_formation_energy_meV": [204, 0, -203], "mean_distance_from_Al_to_its_3_nearest_N_Å": [1.818, 1.829, 1.839], "mean_distance_from_C_to_its_2_nearest_Si_Å": [1.766, 1.773, 1.781]}, "(+1/0)_above_the_valence_band_eV": [0.212, 0.22, 0.232], "(0/-1)_between_different_centres_above_the_valence_band_eV": [2.039, 1.96, 1.887]}, "biaxial_strain_on_(0 0 1)": {"strain_%": [-2.0, -1.0, 0.0, 1.0, 2.0], "stress_GPa": [-12.24, -6.02, 0.0, 5.8, 11.34], "volume_change_per_unit_strain": 1.59, "band_gap_eV": [5.433, 5.61, 5.784, 5.918, 5.763], "rise_of_the_valence_top_beyond_its_mean_slope_meV": [2, 1, 0, 1, 4], "charge_+1": {"change_in_formation_energy_meV": [551, 294, 0, -327, -685], "the_same_at_the_conduction_band_meV": [200, 120, 0, -193, -706], "mean_distance_from_Al_to_its_3_nearest_N_Å": [1.775, 1.78, 1.785, 1.79, 1.794], "mean_distance_from_C_to_its_1_nearest_N_Å": [1.534, 1.538, 1.54, 1.54, 1.539]}, "charge_0": {"change_in_formation_energy_meV": [550, 288, 0, -312, -645], "mean_distance_from_Al_to_its_3_nearest_N_Å": [1.805, 1.812, 1.82, 1.828, 1.836], "mean_distance_from_C_to_its_1_nearest_N_Å": [1.64, 1.652, 1.662, 1.671, 1.678]}, "charge_-1": {"change_in_formation_energy_meV": [324, 164, 0, -168, -340], "mean_distance_from_Al_to_its_3_nearest_N_Å": [1.811, 1.82, 1.829, 1.837, 1.846], "mean_distance_from_C_to_its_2_nearest_Si_Å": [1.763, 1.768, 1.773, 1.778, 1.783]}, "(+1/0)_above_the_valence_band_eV": [0.219, 0.215, 0.22, 0.235, 0.26], "(0/-1)_between_different_centres_above_the_valence_band_eV": [1.734, 1.836, 1.96, 2.104, 2.265]}, "uniaxial_stress_along_[1 0 0]_unless_another_is_named": {"strain_%": [-1.0, 0.0, 1.0], "stress_GPa": [-3.38, 0.0, 3.43], "volume_change_per_unit_strain": 0.46, "band_gap_eV": [5.732, 5.784, 5.831], "charge_+1": {"direction": ["[1 0 0]", null, "[1 1 0]"], "change_in_formation_energy_meV": [44, 0, -136], "the_same_at_the_conduction_band_meV": [-8, 0, -89], "mean_distance_from_Al_to_its_3_nearest_N_Å": [1.786, 1.785, 1.788], "mean_distance_from_C_to_its_1_nearest_N_Å": [1.541, 1.54, 1.542]}, "charge_0": {"direction": ["[1 0 0]", null, "[0 1 0]"], "change_in_formation_energy_meV": [58, 0, -106], "mean_distance_from_Al_to_its_3_nearest_N_Å": [1.82, 1.82, 1.823], "mean_distance_from_C_to_its_1_nearest_N_Å": [1.659, 1.662, 1.665]}, "charge_-1": {"direction": ["[1 0 0]", null, "[1 1 0]"], "change_in_formation_energy_meV": [29, 0, -62], "mean_distance_from_Al_to_its_3_nearest_N_Å": [1.828, 1.829, 1.831], "mean_distance_from_C_to_its_2_nearest_Si_Å": [1.771, 1.773, 1.776]}, "(+1/0)_above_the_valence_band_eV": [0.235, 0.22, 0.249], "(0/-1)_between_different_centres_above_the_valence_band_eV": [1.931, 1.96, 2.004]}}, "run_times": ["HSE06 relaxation and search for lower states of the perfect supercell, in the DFT code (168 atoms): 25 s on one H200.", "HSE06 relaxation and search for lower states, in the DFT code, 3 runs (168 atoms): 25 to 26 s each on one H100.", "HSE06 relaxations and searches for lower states under strain of the perfect supercell, in the DFT code, 4 runs (168 atoms): 36 to 72 s each on one H200.", "HSE06 relaxations and searches for lower states under strain of the perfect supercell, in the DFT code (168 atoms): 38 s on one H100.", "HSE06 relaxations and searches for lower states under strain, in the DFT code, 3 runs (168 atoms): 132 to 142 s each on one H100.", "DD-r²SCAN relaxation and search for lower states of the perfect supercell, in the DFT code (168 atoms): 33 s on one H100.", "DD-r²SCAN relaxation and search for lower states, in the DFT code, 3 runs (168 atoms): 31 to 54 s each on one H100.", "r²SCAN relaxation and search for lower states of the perfect supercell, in the DFT code (168 atoms): 95 s on 8 vCPUs (AMD EPYC).", "r²SCAN relaxation and search for lower states, in the DFT code, 3 runs (168 atoms): 387 to 601 s each on 8 vCPUs (Intel Xeon)."]}